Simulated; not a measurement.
{"material": "Pmc2₁ InGaN₂(010) [wurtzite (10-10)] on Pna2₁ ZnSiN₂(010)", "family": "junctions of semiconductors and insulators", "design": {"substrate": "ZnSiN2", "film": "InGaN2", "fit": 1}, "method": "One abrupt interface between two stoichiometric slabs in vacuum, at 0 K, with the film strained to the substrate. Indices are on the axes of each space group's standard setting. Each crystal was relaxed beforehand in r²SCAN+rVV10 in VASP. The learned potential PET-MAD ranked its faces and endings, and with D3 chose the arrangement, and but for magnetic metals and some other magnets set the film's thinning and inner displacements and each slab's far face, which DFT holds as they are. r²SCAN+rVV10 in our DFT code (PAW, 480 eV, dipole correction) relaxed up to 6 Å on each side of the interface, and the same atoms of each slab alone, for up to three pairs of endings. The values are those of the pair with the highest work of separation less the cost of its two cuts, which is the potential's less what the bare slabs gain in DFT. Band edges are those of the unstrained bulk crystals in HSE06, plus any spin–orbit shift from r²SCAN in VASP, lined up by the atoms' potentials in each slab's middle, and followed to the interface along any field there.", "check_against_measurements": {"summary": "The valence offsets were compared with published measurements on 103 pairs, whatever face was measured, and the conduction offsets on 40, many of them derived from measured gaps. They were 0.91 and 0.93 eV off (root mean square). Half of the valence offsets were within 0.38 eV, but 19 missed by over 1 eV, and the worst by 3.9 eV. Sorted afterwards, those with a face that is said to be made neutral by a partly filled plane, or with a warning of a field, did no better than predicting no change, and those with a gap of over 6 eV were about 1.2 eV off. The work and the dipole are unchecked. About a fifth of the library was added after this comparison: most of its magnets, ordered alloys and semimetals, every crystal of over 24 atoms, and those with Pr, Nd or a noble gas.", "properties": {"valence offset": {"bar": "missed, with a mean error in a change of 0.92 eV, against a bar of 0.35 and 1.76 for predicting no change", "least_change_taken_as_resolved": "0.95 eV"}, "conduction offset": {"bar": "missed, with a mean error in a change of 0.70 eV, against a bar of 0.35 and 1.42 for predicting no change", "least_change_taken_as_resolved": "0.95 eV"}}}, "warnings": ["Under this face, InGaN₂'s ordered cell has planes with unlike shares of In and Ga, where a random alloy's are alike. So its bare levels and the values belong to this ordering and ending, and needn't be the alloy's.", "InGaN₂ is a small ordered cell, which stands for a crystal whose mixed atoms are usually disordered. Its gap and band edges may differ from a random one's by a few tenths of an eV.", "Nothing tests how far the two crystals would react in time, or whether this interface could be grown. Other faces, endings or oxygen contents can give very different values."], "substrate": {"formula": "ZnSiN2", "space_group": "Pna2_1", "lattice_lengths_A": [5.229, 6.244, 5.019], "face": "(010)", "cells_in_the_ending": 1, "outer_planes_before_relaxing": "ZnSiN, N at 0.3 Å, ZnSiN at 1.7 Å, N at 1.9 Å", "on_the_relaxed_bare_face": "each element's outermost atom lies at a depth of 0.0 Å for N, 0.3 Å for Zn and 0.5 Å for Si", "hse06_gap_eV": 4.88, "r2scan_rvv10_gap_without_spin_orbit_coupling_eV": 3.86, "spin_orbit_coupling_included": true, "bare_ionisation_energy_eV": 7.28, "bare_electron_affinity_eV": 2.4}, "film": {"formula": "InGaN2", "space_group": "Pmc2_1", "lattice_lengths_A": [3.341, 5.848, 5.45], "face": "(010)", "cells_in_the_ending": 1, "outer_planes_before_relaxing": "GaN, InN at 1.0 Å", "on_the_relaxed_bare_face": "each element's outermost atom lies at a depth of 0.0 Å for N, 0.4 Å for Ga and 1.0 Å for In", "note": "The lattice lengths are the unstrained crystal's, and the bare levels the strained film's.", "hse06_gap_eV": 1.59, "r2scan_rvv10_gap_without_spin_orbit_coupling_eV": 0.82, "spin_orbit_coupling_included": true, "bare_ionisation_energy_eV": 6.63, "bare_electron_affinity_eV": 5.04}, "fit": "3 cells of InGaN₂(010) on 2 of ZnSiN₂(010), with [001] along [100], in 52.5 Å² and 192 atoms; the film is strained by +0.1% and −4.0% in the plane and +1.6% along its normal", "values": {"valence_offset_eV": 0.22, "conduction_offset_eV": -3.07, "work_of_separation_J_per_m2": 2.38, "shortest_distance_across_A": 1.79, "interface_dipole_eV": -0.43, "alignment": "straddling (type I), with the lower conduction edge in InGaN₂ and the higher valence edge in InGaN₂"}, "standard_errors": {"work_of_separation_J_per_m2": 0.14, "valence_offset_eV": 0.39, "conduction_offset_eV": 0.39, "interface_dipole_eV": 0.07, "shortest_distance_across_A": 0.13}, "definitions": {"valence_offset_eV": "The film's valence edge less the substrate's.", "conduction_offset_eV": "The film's conduction edge less the substrate's.", "work_of_separation_J_per_m2": "The energy to part the interface into two relaxed slabs, with the film still strained.", "shortest_distance_across_A": "The shortest distance between an atom of the substrate and one of the film.", "interface_dipole_eV": "How far joining raises the film's levels against the substrate's, from where a common vacuum level puts them.", "standard_errors": "Rough allowances for tied endings, a field in a slab, charge in r²SCAN's bands or a semimetal's gap on the k-mesh. They aren't statistical, and leave out the method's own error."}, "search": ["the learned potential PET-MAD, with D3's dispersion, relaxed 64 placings of 4 pairs of endings, and has a work of separation of 2.29 J/m² for this one", "ZnSiN₂ ends, before relaxing and in one cell of its face, in ZnSiN, N at 0.3 Å, ZnSiN at 1.7 Å, N at 1.9 Å", "InGaN₂ ends, before relaxing and in one cell of its face, in GaN, InN at 1.0 Å", "InGaN₂'s indices are on its ordered cell's axes, and its (010) is the (10-10) face of its parent wurtzite"], "other_endings": ["in the same DFT with InGaN₂ ending in InN, GaN at 1.0 Å, GaN at 2.8 Å, which ranks 0.09 J/m² behind: valence offset +0.41 eV, conduction offset −2.88 eV, dipole −1.19 eV and work of separation 2.15 J/m², with a bare ionisation energy of 5.68 eV for InGaN₂ and N–Si nearest across (its joined cell's furthest atom, of Zn, moved 0.40 Å)", "in the same DFT with ZnSiN₂ ending in another arrangement of the same planes and InGaN₂ ending in InN, GaN at 1.0 Å, GaN at 2.8 Å, which ranks 0.23 J/m² behind: valence offset +1.00 eV, conduction offset −2.29 eV, dipole −0.57 eV and work of separation 2.09 J/m², with a bare ionisation energy of 7.25 eV for ZnSiN₂, a bare ionisation energy of 5.68 eV for InGaN₂ and N–N nearest across (its joined cell's furthest atom, of Ga, moved 0.50 Å)", "another pair of endings ties with the first, in this ranking or in the potential's alone, so its values could have come first"], "bonding": "shortest distance across 1.79 Å (N–Si, the film's atom first); contacts within 1.17 times their covalent radii and 0.7 Å of both atoms' shortest: N–Si 3.8 per nm² at 1.79–1.84 Å, Ga–N 3.8 per nm² at 1.89–1.94 Å, Ga–Zn 1.9 per nm² at 2.84 Å", "structure": {"cell_A": [[0.0, 5.229, 0.0], [-10.037, 0.0, 0.0], [0.0, 0.0, 56.0]], "symbols": "N Si Zn N N Zn Si N N Si Zn N N Zn Si N N Si Zn N N Zn Si N N Si Zn N N Zn Si N N Si Zn N N Zn Si N N Si Zn N N Zn Si N N Si Zn N N Zn Si N N Si Zn N N Zn Si N N Si Zn N N Zn Si N N Si Zn N N Zn Si N N Si Zn N N Zn Si N N Si Zn N N Zn Si N N Ga N In In N Ga N N Ga N In In N Ga N N Ga N In In N Ga N N Ga N In In N Ga N N Ga N In In N Ga N N Ga N In In N Ga N N Ga N In In N Ga N N Ga N In In N Ga N N Ga N In In N Ga N N Ga N In In N Ga N N Ga N In In N Ga N N Ga N In In N Ga N", "substrate_atoms": 96, "positions_from_the_learned_potential_A": [[-2.0, 2.12, 7.38], [-2.59, 0.68, 7.88], [-5.14, 2.08, 7.67], [-4.22, 0.33, 7.78], [-1.72, 4.92, 8.97], [-2.52, 3.09, 9.06], [-10.02, 4.84, 9.13], [-4.54, 3.18, 9.31], [-4.55, 0.56, 10.55], [-0.01, 2.24, 10.7], [-2.51, 0.45, 10.75], [-1.75, 2.33, 10.85], [-4.25, 2.91, 12.1], [-5.02, 4.79, 12.26], [-2.51, 2.99, 12.26], [-2.03, 4.67, 12.43], [-2.03, 2.05, 13.65], [-2.51, 0.38, 13.82], [-5.02, 2.18, 13.82], [-4.25, 0.29, 13.98], [-1.74, 4.94, 15.22], [-2.51, 3.05, 15.38], [-0.0, 4.85, 15.38], [-4.54, 3.18, 15.55], [-4.54, 0.56, 16.77], [-0.0, 2.23, 16.94], [-2.51, 0.44, 16.95], [-1.74, 2.32, 17.11], [-4.25, 2.91, 18.34], [-5.02, 4.79, 18.5], [-2.51, 2.99, 18.5], [-2.03, 4.67, 18.67], [-2.04, 2.05, 19.9], [-2.52, 0.38, 20.07], [-5.02, 2.18, 20.07], [-4.25, 0.29, 20.23], [-1.74, 4.94, 21.46], [-2.54, 3.06, 21.64], [-10.03, 4.85, 21.55], [-4.58, 3.16, 21.78], [-4.55, 0.56, 23.04], [-10.04, 2.24, 23.09], [-2.53, 0.45, 23.23], [-1.71, 2.3, 23.31], [-4.06, 3.03, 24.48], [-5.17, 4.61, 24.6], [-2.37, 3.05, 24.74], [-1.89, 4.71, 24.85], [-7.02, 2.12, 7.38], [-7.61, 0.68, 7.88], [-0.12, 2.08, 7.67], [-9.24, 0.33, 7.78], [-6.74, 4.92, 8.97], [-7.54, 3.09, 9.06], [-5.0, 4.84, 9.13], [-9.56, 3.18, 9.31], [-9.57, 0.56, 10.55], [-5.03, 2.24, 10.7], [-7.53, 0.45, 10.75], [-6.77, 2.33, 10.85], [-9.27, 2.91, 12.1], [-0.0, 4.79, 12.26], [-7.53, 2.99, 12.26], [-7.05, 4.67, 12.43], [-7.05, 2.05, 13.65], [-7.53, 0.38, 13.82], [-10.04, 2.18, 13.82], [-9.27, 0.29, 13.98], [-6.76, 4.94, 15.22], [-7.53, 3.05, 15.38], [-5.02, 4.85, 15.38], [-9.56, 3.18, 15.55], [-9.56, 0.56, 16.77], [-5.02, 2.23, 16.94], [-7.53, 0.44, 16.95], [-6.76, 2.32, 17.11], [-9.27, 2.91, 18.34], [-10.04, 4.79, 18.5], [-7.53, 2.99, 18.5], [-7.05, 4.67, 18.67], [-7.05, 2.06, 19.91], [-7.53, 0.39, 20.06], [-0.01, 2.18, 20.04], [-9.27, 0.31, 20.17], [-6.77, 4.95, 21.48], [-7.49, 3.05, 21.68], [-5.02, 4.85, 21.63], [-9.54, 3.19, 21.7], [-9.49, 0.61, 22.9], [-4.96, 2.25, 23.26], [-7.49, 0.46, 23.24], [-6.71, 2.32, 23.51], [-9.31, 2.97, 24.43], [-0.01, 4.73, 24.4], [-7.66, 3.01, 24.81], [-7.13, 4.66, 24.98], [-8.1, 4.86, 48.62], [-8.1, 3.1, 48.22], [-6.43, 2.4, 47.58], [-6.43, 0.28, 47.59], [-6.43, 2.92, 45.42], [-6.43, 5.06, 45.42], [-8.1, 0.3, 44.48], [-8.1, 2.21, 44.36], [-8.1, 4.84, 42.68], [-8.1, 2.92, 42.57], [-6.43, 2.43, 41.64], [-6.43, 0.28, 41.57], [-6.43, 2.9, 39.53], [-6.43, 5.05, 39.46], [-8.1, 0.31, 38.53], [-8.1, 2.22, 38.42], [-8.1, 4.84, 36.74], [-8.1, 2.92, 36.63], [-6.43, 2.43, 35.7], [-6.43, 0.28, 35.63], [-6.43, 2.9, 33.59], [-6.43, 5.05, 33.52], [-8.1, 0.31, 32.58], [-8.1, 2.22, 32.48], [-8.21, 4.84, 30.79], [-8.19, 2.92, 30.67], [-6.46, 2.44, 29.9], [-6.48, 0.31, 29.87], [-6.46, 2.89, 27.84], [-6.48, 5.0, 27.8], [-7.87, 0.31, 26.55], [-7.85, 2.23, 26.41], [-1.41, 4.86, 48.62], [-1.41, 3.1, 48.22], [-9.78, 2.4, 47.58], [-9.77, 0.28, 47.59], [-9.78, 2.92, 45.42], [-9.78, 5.06, 45.42], [-1.41, 0.3, 44.48], [-1.41, 2.21, 44.36], [-1.41, 4.84, 42.68], [-1.41, 2.92, 42.57], [-9.77, 2.43, 41.64], [-9.77, 0.28, 41.57], [-9.77, 2.9, 39.53], [-9.77, 5.05, 39.46], [-1.41, 0.31, 38.53], [-1.41, 2.22, 38.42], [-1.41, 4.84, 36.74], [-1.41, 2.92, 36.63], [-9.77, 2.43, 35.7], [-9.77, 0.28, 35.63], [-9.77, 2.9, 33.59], [-9.77, 5.05, 33.52], [-1.41, 0.31, 32.58], [-1.41, 2.22, 32.48], [-1.31, 4.84, 30.77], [-1.33, 2.92, 30.66], [-9.78, 2.46, 29.5], [-9.77, 0.28, 29.47], [-9.8, 2.89, 27.15], [-9.76, 5.1, 27.22], [-1.61, 0.36, 26.5], [-1.68, 2.28, 26.25], [-4.76, 4.86, 48.62], [-4.76, 3.1, 48.22], [-3.09, 2.4, 47.58], [-3.08, 0.28, 47.59], [-3.09, 2.92, 45.42], [-3.08, 5.06, 45.42], [-4.76, 0.3, 44.48], [-4.76, 2.21, 44.36], [-4.76, 4.84, 42.68], [-4.76, 2.92, 42.57], [-3.08, 2.43, 41.64], [-3.08, 0.28, 41.57], [-3.08, 2.9, 39.53], [-3.08, 5.05, 39.46], [-4.76, 0.31, 38.53], [-4.76, 2.22, 38.42], [-4.76, 4.84, 36.74], [-4.76, 2.92, 36.63], [-3.08, 2.43, 35.7], [-3.08, 0.28, 35.63], [-3.08, 2.9, 33.59], [-3.08, 5.05, 33.52], [-4.76, 0.31, 32.58], [-4.76, 2.22, 32.48], [-4.74, 4.83, 30.81], [-4.75, 2.92, 30.71], [-3.04, 2.44, 29.85], [-3.03, 0.3, 29.82], [-3.07, 2.89, 27.77], [-3.03, 5.01, 27.71], [-4.77, 0.38, 27.25], [-4.79, 2.14, 26.96]], "relaxed_positions_A": [[-2.0, 2.12, 7.38], [-2.59, 0.68, 7.88], [-5.14, 2.08, 7.67], [-4.22, 0.33, 7.78], [-1.72, 4.92, 8.97], [-2.52, 3.09, 9.06], [-10.02, 4.84, 9.13], [-4.54, 3.18, 9.31], [-4.55, 0.56, 10.55], [-0.01, 2.24, 10.7], [-2.51, 0.45, 10.75], [-1.75, 2.33, 10.85], [-4.25, 2.91, 12.1], [-5.02, 4.79, 12.26], [-2.51, 2.99, 12.26], [-2.03, 4.67, 12.43], [-2.03, 2.05, 13.65], [-2.51, 0.38, 13.82], [-5.02, 2.18, 13.82], [-4.25, 0.29, 13.98], [-1.74, 4.94, 15.22], [-2.51, 3.05, 15.38], [-0.0, 4.85, 15.38], [-4.54, 3.18, 15.55], [-4.54, 0.56, 16.77], [-0.0, 2.23, 16.94], [-2.51, 0.44, 16.95], [-1.74, 2.32, 17.11], [-4.25, 2.91, 18.34], [-5.02, 4.79, 18.5], [-2.51, 2.99, 18.5], [-2.03, 4.67, 18.67], [-2.04, 2.05, 19.9], [-2.52, 0.38, 20.07], [-5.02, 2.18, 20.07], [-4.25, 0.29, 20.24], [-1.74, 4.94, 21.46], [-2.54, 3.05, 21.64], [-10.03, 4.85, 21.55], [-4.58, 3.16, 21.8], [-4.55, 0.55, 23.05], [-10.04, 2.24, 23.1], [-2.53, 0.44, 23.23], [-1.71, 2.3, 23.33], [-4.07, 3.02, 24.5], [-5.17, 4.63, 24.62], [-2.38, 3.05, 24.76], [-1.9, 4.71, 24.87], [-7.02, 2.12, 7.38], [-7.61, 0.68, 7.88], [-0.12, 2.08, 7.67], [-9.24, 0.33, 7.78], [-6.74, 4.92, 8.97], [-7.54, 3.09, 9.06], [-5.0, 4.84, 9.13], [-9.56, 3.18, 9.31], [-9.57, 0.56, 10.55], [-5.03, 2.24, 10.7], [-7.53, 0.45, 10.75], [-6.77, 2.33, 10.85], [-9.27, 2.91, 12.1], [-0.0, 4.79, 12.26], [-7.53, 2.99, 12.26], [-7.05, 4.67, 12.43], [-7.05, 2.05, 13.65], [-7.53, 0.38, 13.82], [-10.04, 2.18, 13.82], [-9.27, 0.29, 13.98], [-6.76, 4.94, 15.22], [-7.53, 3.05, 15.38], [-5.02, 4.85, 15.38], [-9.56, 3.18, 15.55], [-9.56, 0.56, 16.77], [-5.02, 2.23, 16.94], [-7.53, 0.44, 16.95], [-6.76, 2.32, 17.11], [-9.27, 2.91, 18.34], [-10.04, 4.79, 18.5], [-7.53, 2.99, 18.5], [-7.05, 4.67, 18.67], [-7.05, 2.06, 19.91], [-7.53, 0.39, 20.06], [-0.01, 2.18, 20.03], [-9.26, 0.31, 20.18], [-6.76, 4.94, 21.48], [-7.5, 3.04, 21.68], [-5.03, 4.84, 21.63], [-9.55, 3.18, 21.71], [-9.49, 0.6, 22.91], [-4.96, 2.24, 23.27], [-7.49, 0.46, 23.23], [-6.71, 2.32, 23.53], [-9.32, 2.97, 24.44], [-0.02, 4.74, 24.41], [-7.67, 3.01, 24.82], [-7.15, 4.67, 24.99], [-8.1, 4.86, 48.65], [-8.1, 3.1, 48.24], [-6.43, 2.41, 47.6], [-6.43, 0.28, 47.62], [-6.43, 2.93, 45.45], [-6.43, 5.07, 45.44], [-8.1, 0.3, 44.51], [-8.1, 2.22, 44.39], [-8.1, 4.84, 42.71], [-8.1, 2.93, 42.6], [-6.43, 2.43, 41.67], [-6.43, 0.29, 41.6], [-6.43, 2.9, 39.56], [-6.43, 5.05, 39.49], [-8.1, 0.31, 38.56], [-8.1, 2.23, 38.45], [-8.1, 4.84, 36.76], [-8.1, 2.93, 36.66], [-6.43, 2.43, 35.72], [-6.43, 0.29, 35.65], [-6.43, 2.9, 33.61], [-6.43, 5.05, 33.54], [-8.1, 0.31, 32.61], [-8.1, 2.23, 32.5], [-8.21, 4.84, 30.82], [-8.19, 2.92, 30.69], [-6.47, 2.44, 29.92], [-6.48, 0.31, 29.89], [-6.48, 2.9, 27.85], [-6.49, 5.01, 27.82], [-7.88, 0.32, 26.56], [-7.86, 2.23, 26.43], [-1.41, 4.86, 48.65], [-1.41, 3.1, 48.24], [-9.78, 2.41, 47.6], [-9.77, 0.28, 47.62], [-9.78, 2.93, 45.45], [-9.78, 5.07, 45.44], [-1.41, 0.3, 44.51], [-1.41, 2.22, 44.39], [-1.41, 4.84, 42.71], [-1.41, 2.93, 42.6], [-9.78, 2.43, 41.67], [-9.77, 0.29, 41.6], [-9.78, 2.9, 39.56], [-9.78, 5.05, 39.49], [-1.41, 0.31, 38.56], [-1.41, 2.23, 38.45], [-1.41, 4.84, 36.76], [-1.41, 2.93, 36.66], [-9.78, 2.43, 35.72], [-9.77, 0.29, 35.65], [-9.78, 2.9, 33.61], [-9.78, 5.05, 33.54], [-1.41, 0.31, 32.61], [-1.41, 2.23, 32.5], [-1.31, 4.84, 30.8], [-1.34, 2.92, 30.69], [-9.78, 2.46, 29.53], [-9.77, 0.27, 29.49], [-9.81, 2.89, 27.16], [-9.76, 5.1, 27.26], [-1.61, 0.36, 26.52], [-1.67, 2.28, 26.27], [-4.76, 4.86, 48.65], [-4.76, 3.1, 48.24], [-3.09, 2.41, 47.6], [-3.08, 0.28, 47.62], [-3.09, 2.93, 45.45], [-3.08, 5.07, 45.44], [-4.76, 0.3, 44.51], [-4.76, 2.22, 44.39], [-4.76, 4.84, 42.71], [-4.76, 2.93, 42.6], [-3.08, 2.43, 41.67], [-3.08, 0.29, 41.6], [-3.08, 2.9, 39.56], [-3.08, 5.05, 39.49], [-4.76, 0.31, 38.56], [-4.76, 2.23, 38.45], [-4.76, 4.84, 36.76], [-4.76, 2.93, 36.66], [-3.08, 2.43, 35.72], [-3.08, 0.29, 35.65], [-3.08, 2.9, 33.61], [-3.08, 5.05, 33.54], [-4.76, 0.31, 32.61], [-4.76, 2.23, 32.5], [-4.74, 4.83, 30.84], [-4.75, 2.93, 30.74], [-3.04, 2.44, 29.87], [-3.03, 0.31, 29.84], [-3.05, 2.89, 27.78], [-3.02, 5.02, 27.74], [-4.77, 0.38, 27.26], [-4.79, 2.15, 27.02]], "largest_force_eV_per_A": 0.07}, "run_times": ["structure search with the learned potential PET-MAD and D3 (192 atoms): 501 s on 16 vCPUs (AMD EPYC).", "r²SCAN+rVV10 potentials and edges of a bulk crystal in our DFT code, 2 runs (8 to 16 atoms): 4 to 5 s each on 16 vCPUs (AMD EPYC).", "HSE06 band edges of a bulk crystal in our DFT code, 2 runs (8 to 16 atoms): 12 to 22 s each on 16 vCPUs (AMD EPYC, Intel Xeon).", "r²SCAN+rVV10 relaxation of a slab in our DFT code, 7 runs (96 to 192 atoms): 102 to 1,886 s each on 16 vCPUs (Intel Xeon).", "r²SCAN+rVV10 single point of a slab in our DFT code, 7 runs (96 to 192 atoms): 38 to 174 s each on 16 vCPUs (Intel Xeon)."]}